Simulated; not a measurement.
{"series": "Fe clusters on bare NiSi(010), in the setting Pnma, whose b is the shortest axis", "what_changes": "the number of atoms", "about": "These values are gathered from the members' own records, and the series may have further members that aren't given here. A pair of members is compared in the methods that have both. The methods disagree on it if two put it in opposite orders, each by more than any stated margin, and it's otherwise too close to tell if one is within that margin. Signs are counted likewise. A percentage is null where the mean size is within the margin. Agreement between methods doesn't show that they're right.", "quantities": [{"quantity": "energy per atom over the bulk metal, in eV", "methods_and_checks": ["Slab DFT in our DFT code, on the lowest flat and heaped clusters that a search with learned potentials and DFT found. Each semilocal method relaxed those, and any hybrid's or VASP's values are single points. A positive binding is a gain. One that breaks or much stretches a bond of the slab counts as reacted, and is used only where no other was found, or where most clusters react. A cluster is heaped if an atom sits on top of others, or stands over 1.2 Å above one and clearly further from the slab, so an upright one counts. Any other is called flat, and can be tilted, puckered or even three-dimensional. Either may be a saddle. This method missed our own marks against measurements. In r²SCAN+rVV10, dimers' binding on metals had a median error of 47% (0.09 eV; always guessing the measured median gives 34%), too strong in 6 of 14, with the right sign in 10 of 11 changes over 0.1 eV. Lone atoms' binding, nearly all on metals, had a median error of 26% (0.53 eV; always guessing the measured median gives 15%), too strong in 21 of 26, with the right sign in 48 of 62 changes over 0.1 eV. Whether the flat cluster of six is the lower gave the observed wetting in 50 of 59 pairs, and wrongly said 'wets' in 9 and 'does not wet' in 0, while guessing that metals alone are wetted gets 50. No nitride, silica or passivated face was among these. The search can miss a form's lowest cluster, and the slab, its mesh or a sheet's cell can be too small. A search of twice the effort from another seed, on 25 random pairs whose surface mostly stays intact, ended over 0.1 eV lower for 8 of 129 structures and as much higher for 1 (by at most 1.2 eV, or 11% of that one's binding against free atoms). It found 6 forms that the first hadn't, and missed 3. With a denser mesh (and a metal one layer thicker) or a wider sheet, the binding per atom of 12 clusters of four against free atoms moved by at most 0.09 eV (2%). Heaped less flat moved by at most 0.11 eV (10% of its mean size), but for one case whose new search missed the lowest heap, by 2.0 eV."], "members": [{"member": "2 atoms", "note": "The surface reacts, and a lower structure may well have been missed.", "r²SCAN+rVV10": 0.13, "RPBE": -0.03}, {"member": "3 atoms", "note": "The surface reacts, and a lower structure may well have been missed.", "r²SCAN+rVV10": -0.02, "RPBE": -0.13}], "agreement": {"margin": 0.04, "RPBE against r²SCAN+rVV10": {"on_each_member's_sign": {"agree": 0, "disagree": 0, "too_close_to_tell": 2}, "on_each_pair's_order": {"agree": 1, "disagree": 0}, "mean_difference": -0.135, "mean_absolute_difference_as_percent_of_the_mean_size": 180.0, "mean_absolute_difference_in_changes_between_members_as_percent_of_their_mean_size": 33.3}}}]}